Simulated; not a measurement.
{"series": "Mg clusters on Ru(0001), with a quarter layer of O in hcp hollows (2×2)", "what_changes": "the number of atoms", "about": "These values are gathered from the members' own records, and the series may have further members that aren't given here. A pair of members is compared in the methods that have both. The methods disagree on it if two put it in opposite orders, each by more than any stated margin, and it's otherwise too close to tell if one is within that margin. Signs are counted likewise. A percentage is null where the mean size is within the margin. Agreement between methods doesn't show that they're right.", "quantities": [{"quantity": "binding of the last atom, against a lone adatom, in eV", "methods_and_checks": ["Slab DFT in our DFT code, on the lowest flat and heaped clusters that a search with learned potentials and DFT found. Each semilocal method relaxed those, and any hybrid's or VASP's values are single points. A positive binding is a gain. One that breaks or much stretches a bond of the slab counts as reacted, and is used only where no other was found, or where most clusters react. A cluster is heaped if an atom sits on top of others, or stands over 1.2 Å above one and clearly further from the slab, so an upright one counts. Any other is called flat, and can be tilted, puckered or even three-dimensional. Either may be a saddle. This method missed our own marks against measurements. In r²SCAN+rVV10, dimers' binding on metals had a median error of 47% (0.09 eV; always guessing the measured median gives 34%), too strong in 6 of 14, with the right sign in 10 of 11 changes over 0.1 eV. Lone atoms' binding, nearly all on metals, had a median error of 26% (0.53 eV; always guessing the measured median gives 15%), too strong in 21 of 26, with the right sign in 48 of 62 changes over 0.1 eV. Whether the flat cluster of six is the lower gave the observed wetting in 50 of 59 pairs, and wrongly said 'wets' in 9 and 'does not wet' in 0, while guessing that metals alone are wetted gets 50. No nitride, silica or passivated face was among these. The search can miss a form's lowest cluster, and the slab, its mesh or a sheet's cell can be too small. A search of twice the effort from another seed, on 25 random pairs whose surface mostly stays intact, ended over 0.1 eV lower for 8 of 129 structures and as much higher for 1 (by at most 1.2 eV, or 11% of that one's binding against free atoms). It found 6 forms that the first hadn't, and missed 3. With a denser mesh (and a metal one layer thicker) or a wider sheet, the binding per atom of 12 clusters of four against free atoms moved by at most 0.09 eV (2%). Heaped less flat moved by at most 0.11 eV (10% of its mean size), but for one case whose new search missed the lowest heap, by 2.0 eV."], "members": [{"member": "2 atoms", "note": "A reacted structure lies 0.5 eV lower in r²SCAN+rVV10. Its own record lists doubts.", "r²SCAN+rVV10": 0.12, "RPBE": 0.14, "PBEsol": 0.04}, {"member": "3 atoms", "note": "A reacted structure lies 2.0 eV lower in r²SCAN+rVV10. Its own record lists doubts.", "r²SCAN+rVV10": -0.15, "PBEsol": -0.16}, {"member": "4 atoms", "note": "A reacted structure lies 3.1 eV lower in r²SCAN+rVV10. Its own record lists doubts.", "r²SCAN+rVV10": -0.03, "PBEsol": -0.1}, {"member": "5 atoms", "note": "A reacted structure lies 4.4 eV lower in r²SCAN+rVV10. Its own record lists doubts.", "r²SCAN+rVV10": -0.22, "PBEsol": -0.09}, {"member": "6 atoms", "note": "A reacted structure lies 5.4 eV lower in r²SCAN+rVV10. Its own record lists doubts.", "r²SCAN+rVV10": 0.01, "PBEsol": -0.02}], "agreement": {"margin": 0.05, "all methods": {"on_each_member's_sign": {"agree": 2, "disagree": 0, "too_close_to_tell": 3}, "on_each_pair's_order": {"agree": 7, "disagree": 1, "too_close_to_tell": 2}}, "PBEsol against r²SCAN+rVV10": {"on_each_member's_sign": {"agree": 2, "disagree": 0, "too_close_to_tell": 3}, "on_each_pair's_order": {"agree": 7, "disagree": 1, "too_close_to_tell": 2}, "mean_difference": -0.012, "mean_absolute_difference_as_percent_of_the_mean_size": 60.4, "mean_absolute_difference_in_changes_between_members_as_percent_of_their_mean_size": 57.1}}}, {"quantity": "energy per atom over the bulk metal, in eV", "methods_and_checks": ["Slab DFT in our DFT code, on the lowest flat and heaped clusters that a search with learned potentials and DFT found. Each semilocal method relaxed those, and any hybrid's or VASP's values are single points. A positive binding is a gain. One that breaks or much stretches a bond of the slab counts as reacted, and is used only where no other was found, or where most clusters react. A cluster is heaped if an atom sits on top of others, or stands over 1.2 Å above one and clearly further from the slab, so an upright one counts. Any other is called flat, and can be tilted, puckered or even three-dimensional. Either may be a saddle. This method missed our own marks against measurements. In r²SCAN+rVV10, dimers' binding on metals had a median error of 47% (0.09 eV; always guessing the measured median gives 34%), too strong in 6 of 14, with the right sign in 10 of 11 changes over 0.1 eV. Lone atoms' binding, nearly all on metals, had a median error of 26% (0.53 eV; always guessing the measured median gives 15%), too strong in 21 of 26, with the right sign in 48 of 62 changes over 0.1 eV. Whether the flat cluster of six is the lower gave the observed wetting in 50 of 59 pairs, and wrongly said 'wets' in 9 and 'does not wet' in 0, while guessing that metals alone are wetted gets 50. No nitride, silica or passivated face was among these. The search can miss a form's lowest cluster, and the slab, its mesh or a sheet's cell can be too small. A search of twice the effort from another seed, on 25 random pairs whose surface mostly stays intact, ended over 0.1 eV lower for 8 of 129 structures and as much higher for 1 (by at most 1.2 eV, or 11% of that one's binding against free atoms). It found 6 forms that the first hadn't, and missed 3. With a denser mesh (and a metal one layer thicker) or a wider sheet, the binding per atom of 12 clusters of four against free atoms moved by at most 0.09 eV (2%). Heaped less flat moved by at most 0.11 eV (10% of its mean size), but for one case whose new search missed the lowest heap, by 2.0 eV."], "members": [{"member": "2 atoms", "note": "A reacted structure lies 0.5 eV lower in r²SCAN+rVV10. Its own record lists doubts.", "r²SCAN+rVV10": -0.76, "RPBE": -0.47, "PBEsol": -0.67}, {"member": "3 atoms", "note": "A reacted structure lies 2.0 eV lower in r²SCAN+rVV10. Its own record lists doubts.", "r²SCAN+rVV10": -0.69, "PBEsol": -0.61}, {"member": "4 atoms", "note": "A reacted structure lies 3.1 eV lower in r²SCAN+rVV10. Its own record lists doubts.", "r²SCAN+rVV10": -0.68, "PBEsol": -0.59}, {"member": "5 atoms", "note": "A reacted structure lies 4.4 eV lower in r²SCAN+rVV10. Its own record lists doubts.", "r²SCAN+rVV10": -0.64, "PBEsol": -0.59}, {"member": "6 atoms", "note": "A reacted structure lies 5.4 eV lower in r²SCAN+rVV10. Its own record lists doubts.", "r²SCAN+rVV10": -0.65, "PBEsol": -0.59}], "agreement": {"margin": 0.04, "all methods": {"on_each_member's_sign": {"agree": 5, "disagree": 0}, "on_each_pair's_order": {"agree": 4, "disagree": 0, "too_close_to_tell": 6}}, "PBEsol against r²SCAN+rVV10": {"on_each_member's_sign": {"agree": 5, "disagree": 0}, "on_each_pair's_order": {"agree": 4, "disagree": 0, "too_close_to_tell": 6}, "mean_difference": 0.074, "mean_absolute_difference_as_percent_of_the_mean_size": 10.8, "mean_absolute_difference_in_changes_between_members_as_percent_of_their_mean_size": 39.3}}}, {"quantity": "heaped less flat, for the whole cluster (positive if flat is lower), in eV", "methods_and_checks": ["Slab DFT in our DFT code, on the lowest flat and heaped clusters that a search with learned potentials and DFT found. Each semilocal method relaxed those, and any hybrid's or VASP's values are single points. A positive binding is a gain. One that breaks or much stretches a bond of the slab counts as reacted, and is used only where no other was found, or where most clusters react. A cluster is heaped if an atom sits on top of others, or stands over 1.2 Å above one and clearly further from the slab, so an upright one counts. Any other is called flat, and can be tilted, puckered or even three-dimensional. Either may be a saddle. This method missed our own marks against measurements. In r²SCAN+rVV10, dimers' binding on metals had a median error of 47% (0.09 eV; always guessing the measured median gives 34%), too strong in 6 of 14, with the right sign in 10 of 11 changes over 0.1 eV. Lone atoms' binding, nearly all on metals, had a median error of 26% (0.53 eV; always guessing the measured median gives 15%), too strong in 21 of 26, with the right sign in 48 of 62 changes over 0.1 eV. Whether the flat cluster of six is the lower gave the observed wetting in 50 of 59 pairs, and wrongly said 'wets' in 9 and 'does not wet' in 0, while guessing that metals alone are wetted gets 50. No nitride, silica or passivated face was among these. The search can miss a form's lowest cluster, and the slab, its mesh or a sheet's cell can be too small. A search of twice the effort from another seed, on 25 random pairs whose surface mostly stays intact, ended over 0.1 eV lower for 8 of 129 structures and as much higher for 1 (by at most 1.2 eV, or 11% of that one's binding against free atoms). It found 6 forms that the first hadn't, and missed 3. With a denser mesh (and a metal one layer thicker) or a wider sheet, the binding per atom of 12 clusters of four against free atoms moved by at most 0.09 eV (2%). Heaped less flat moved by at most 0.11 eV (10% of its mean size), but for one case whose new search missed the lowest heap, by 2.0 eV."], "members": [{"member": "4 atoms", "note": "A reacted structure lies 3.1 eV lower in r²SCAN+rVV10. Its own record lists doubts.", "r²SCAN+rVV10": 1.84, "PBEsol": 1.86}, {"member": "6 atoms", "note": "A reacted structure lies 5.4 eV lower in r²SCAN+rVV10. Its own record lists doubts.", "r²SCAN+rVV10": 1.82, "PBEsol": 1.94}], "agreement": {"margin": 0.05, "PBEsol against r²SCAN+rVV10": {"on_each_member's_sign": {"agree": 2, "disagree": 0}, "on_each_pair's_order": {"agree": 0, "disagree": 0, "too_close_to_tell": 1}, "mean_difference": 0.07, "mean_absolute_difference_as_percent_of_the_mean_size": 3.8, "mean_absolute_difference_in_changes_between_members_as_percent_of_their_mean_size": null}}}]}